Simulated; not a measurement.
{"layers_of": "SiH3", "formula": "SiH3", "series": "Only the coverage changes.", "face": "Ir(100)", "about": "Part of a network of reactions for the thermal atomic layer deposition of Ir on itself. The slab was cut from the crystal at rev-vdW-DF2's lattice (a = 3.859 Å), and is 7.7 Å thick, with its lowest 60% of atoms held. In rev-vdW-DF2 its surface energy is 22% above that of the lowest face that was tried, (111). In rev-vdW-DF2's tests of this slab with Cl, CO and an adatom, a finer k-mesh than the energies' moved an energy of adsorption by up to 0.009 eV (0.5%), a wider cell (where the site was the same) by 0.02 eV (0.9%), and more held layers by 0.06 eV (3.3%), where the percentages are of those energies' mean size. This face is as it was cut. A real clean Ir(100) takes on a denser, nearly hexagonal top layer, which many adsorbates undo, and which wasn't calculated.", "method": "Plane-wave PAW DFT. rev-vdW-DF2 made the structures and vibrations, from starts that learned potentials proposed, and r²SCAN+rVV10, optB88-vdW and RPBE are single points on those structures. optB88-vdW is close kin to rev-vdW-DF2, so their agreement shows little. RPBE has no dispersion, so it binds large fragments too weakly, to the slab and to each other. A star marks what is adsorbed. Energies are electronic, with no zero-point energy unless they say so. PET-MAD ran with D3 dispersion.", "no_result": "A lone copy gave no energy. In DFT a copy broke up.", "run_times": ["a search for a fragment's layers with the learned potential PET-MAD (96 atoms): 1,775 s on 16 vCPUs (AMD EPYC).", "anneals by molecular dynamics, and relaxations with a learned potential, and not DFT, 3 runs (84 to 92 atoms): 108 to 124 s each on one shared H100.", "relaxations with a learned potential, and not DFT, 3 runs (84 to 92 atoms): 2 to 4 s each on one shared H100.", "rev-vdW-DF2 relaxation of a slab, 2 runs (80 to 84 atoms): 58 to 292 s each on 16 vCPUs (AMD EPYC, Intel Xeon).", "rev-vdW-DF2 single point on a slab, with a search for lower electronic states (80 atoms): 29 s on 16 vCPUs (AMD EPYC)."]}